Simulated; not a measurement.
{"material": "P6₃/mmc Mg₃BN₃(10-10) on Pnma SrV₂O₆(101)", "family": "junctions of semiconductors and insulators", "design": {"substrate": "SrV2O6", "film": "Mg3BN3", "fit": 1}, "method": "One abrupt interface between two stoichiometric slabs in vacuum, at 0 K, with the film strained to the substrate. Indices are on the axes of each space group's standard setting. Each crystal was relaxed beforehand in r²SCAN+rVV10 in VASP. The learned potential PET-MAD ranked its faces and endings, and with D3 chose the arrangement, and but for magnetic metals and some other magnets set the film's thinning and inner displacements and each slab's far face, which DFT holds as they are. r²SCAN+rVV10 in our DFT code (PAW, 480 eV, dipole correction) relaxed up to 6 Å on each side of the interface, and the same atoms of each slab alone, for up to three pairs of endings. The values are those of the pair with the highest work of separation less the cost of its two cuts, which is the potential's less what the bare slabs gain in DFT. Band edges are those of the unstrained bulk crystals in HSE06, plus any spin–orbit shift from r²SCAN in VASP, lined up by the atoms' potentials in each slab's middle, and followed to the interface along any field there.", "check_against_measurements": {"summary": "The valence offsets were compared with published measurements on 103 pairs, whatever face was measured, and the conduction offsets on 40, many of them derived from measured gaps. They were 0.91 and 0.93 eV off (root mean square). Half of the valence offsets were within 0.38 eV, but 19 missed by over 1 eV, and the worst by 3.9 eV. Sorted afterwards, those with a face that is said to be made neutral by a partly filled plane, or with a warning of a field, did no better than predicting no change, and those with a gap of over 6 eV were about 1.2 eV off. The work and the dipole are unchecked. About a fifth of the library was added after this comparison: most of its magnets, ordered alloys and semimetals, every crystal of over 24 atoms, and those with Pr, Nd or a noble gas.", "properties": {"valence offset": {"bar": "missed, with a mean error in a change of 0.92 eV, against a bar of 0.35 and 1.76 for predicting no change", "least_change_taken_as_resolved": "0.95 eV"}, "conduction offset": {"bar": "missed, with a mean error in a change of 0.70 eV, against a bar of 0.35 and 1.42 for predicting no change", "least_change_taken_as_resolved": "0.95 eV"}}}, "warnings": ["Only those faces of SrV₂O₆ that have small cells were tried, so it may have one of lower energy.", "Nothing tests how far the two crystals would react in time, or whether this interface could be grown. Other faces, endings or oxygen contents can give very different values."], "caution": "Some of these results are doubtful; see the notes after them.", "substrate": {"formula": "SrV2O6", "space_group": "Pnma", "lattice_lengths_A": [9.663, 3.646, 12.536], "face": "(101)", "cells_in_the_ending": 1, "outer_planes_before_relaxing": "SrO, O at 0.7 Å, O at 1.0 Å, V at 1.4 Å (the cut goes through a plane of Sr₂O₂, and leaves it partly filled, with SrO)", "on_the_relaxed_bare_face": "each element's outermost atom lies at a depth of 0.0 Å for O, 0.7 Å for Sr and 1.1 Å for V", "hse06_gap_eV": 4.21, "r2scan_rvv10_gap_without_spin_orbit_coupling_eV": 2.97, "spin_orbit_coupling_included": true, "bare_ionisation_energy_eV": 7.74, "bare_electron_affinity_eV": 3.53}, "film": {"formula": "Mg3BN3", "space_group": "P6_3/mmc", "lattice_lengths_A": [3.521, 3.521, 15.99], "face": "(10-10)", "cells_in_the_ending": 1, "outer_planes_before_relaxing": "Mg₂N, Mg₂B₂N₄ at 1.0 Å, Mg₂N at 2.0 Å", "on_the_relaxed_bare_face": "each element's outermost atom lies at a depth of 0.0 Å for Mg, 0.0 Å for N and 0.8 Å for B", "note": "The lattice lengths are the unstrained crystal's, and the bare levels the strained film's.", "hse06_gap_eV": 2.58, "r2scan_rvv10_gap_without_spin_orbit_coupling_eV": 1.81, "spin_orbit_coupling_included": false, "bare_ionisation_energy_eV": 4.76, "bare_electron_affinity_eV": 2.18}, "fit": "1 cell of Mg₃BN₃(10-10) on 1 of SrV₂O₆(101), with [1-210] along [010], in 57.7 Å² and 192 atoms; the film is strained by +3.5% and −1.0% in the plane and −1.5% along its normal", "values": {"valence_offset_eV": 2.87, "conduction_offset_eV": 1.24, "work_of_separation_J_per_m2": 1.16, "shortest_distance_across_A": 1.98, "interface_dipole_eV": -0.11, "alignment": "staggered (type II), with the lower conduction edge in SrV₂O₆ and the higher valence edge in Mg₃BN₃"}, "standard_errors": {"valence_offset_eV": 0.08, "conduction_offset_eV": 0.08, "interface_dipole_eV": 0.08}, "definitions": {"valence_offset_eV": "The film's valence edge less the substrate's.", "conduction_offset_eV": "The film's conduction edge less the substrate's.", "work_of_separation_J_per_m2": "The energy to part the interface into two relaxed slabs, with the film still strained.", "shortest_distance_across_A": "The shortest distance between an atom of the substrate and one of the film.", "interface_dipole_eV": "How far joining raises the film's levels against the substrate's, from where a common vacuum level puts them.", "standard_errors": "Rough allowances for tied endings, a field in a slab, charge in r²SCAN's bands or a semimetal's gap on the k-mesh. They aren't statistical, and leave out the method's own error."}, "search": ["the learned potential PET-MAD, with D3's dispersion, relaxed 32 placings, and has a work of separation of 1.41 J/m² for this one", "SrV₂O₆ ends, before relaxing and in one cell of its face, in SrO, O at 0.7 Å, O at 1.0 Å, V at 1.4 Å (the cut goes through a plane of Sr₂O₂, and leaves it partly filled, with SrO)", "Mg₃BN₃ ends, before relaxing and in one cell of its face, in Mg₂N, Mg₂B₂N₄ at 1.0 Å, Mg₂N at 2.0 Å"], "other_endings": [], "bonding": "shortest distance across 1.98 Å (Mg–O, the film's atom first); contacts within 1.17 times their covalent radii and 0.7 Å of both atoms' shortest: Mg–O 5.2 per nm² at 1.98–2.20 Å, N–Sr 3.5 per nm² at 2.66–2.98 Å, Mg–Sr 1.7 per nm² at 3.23 Å, B–Sr 1.7 per nm² at 3.24 Å", "structure": {"cell_A": [[3.646, 0.0, 0.0], [0.0, 15.828, 0.0], [0.0, 0.0, 53.76]], "symbols": "Sr O O O V O O O Sr O V V O V O O O O O O O O V O V V O Sr O O O V O O Sr O O Sr O O V O O O Sr O V V O V O O O O O O O O V O V V O Sr O O O V O O Sr O O Sr O O V O O O Sr O V V O V O O O O O O O O V O V V O Sr O O O V O O O Sr Mg Mg N Mg Mg B B N N N N Mg Mg N Mg Mg N Mg Mg B B N N N N Mg Mg N Mg Mg N Mg Mg B B N N N N Mg Mg N Mg Mg N Mg Mg B B N N N N Mg Mg N Mg Mg N Mg Mg B B N N N N Mg Mg N Mg Mg N Mg Mg B B N N N N Mg Mg N", "substrate_atoms": 108, "positions_from_the_learned_potential_A": [[2.73, 3.74, 7.44], [2.74, 6.3, 6.71], [2.73, 9.0, 7.15], [2.73, 1.39, 7.4], [2.73, 7.49, 7.83], [0.91, 4.74, 8.43], [2.74, 14.71, 8.37], [0.91, 7.49, 8.43], [0.91, 10.28, 8.55], [2.73, 12.02, 8.52], [2.73, 1.05, 9.03], [2.73, 13.46, 9.4], [0.91, 0.64, 9.42], [0.92, 5.83, 9.68], [2.73, 6.33, 9.61], [2.73, 9.0, 9.92], [2.74, 2.61, 9.64], [0.91, 13.57, 9.97], [2.73, 15.83, 10.88], [0.91, 4.86, 11.02], [0.92, 10.92, 10.96], [0.91, 7.53, 11.3], [2.73, 8.15, 11.33], [2.74, 12.9, 11.4], [0.91, 0.15, 11.39], [0.91, 12.4, 11.6], [0.91, 1.62, 12.16], [2.73, 3.46, 12.31], [2.73, 6.34, 12.4], [0.91, 14.77, 12.56], [2.73, 9.21, 12.58], [0.91, 6.28, 12.96], [0.91, 12.19, 13.28], [0.91, 4.71, 13.62], [2.73, 13.78, 14.16], [0.91, 7.3, 14.22], [2.73, 0.47, 14.26], [0.91, 9.82, 14.32], [2.73, 3.05, 14.86], [2.73, 11.41, 15.2], [2.73, 1.49, 15.51], [0.91, 14.38, 15.9], [2.73, 8.83, 15.92], [0.91, 1.43, 16.07], [0.91, 4.31, 16.17], [2.73, 6.15, 16.32], [2.73, 11.17, 16.88], [2.73, 7.61, 17.07], [0.91, 10.65, 17.08], [0.91, 15.49, 17.12], [2.73, 0.24, 17.14], [2.73, 3.01, 17.54], [2.73, 12.65, 17.54], [0.91, 7.77, 17.63], [2.73, 9.92, 18.5], [0.91, 5.05, 18.59], [0.91, 14.68, 18.59], [0.91, 1.63, 18.99], [2.73, 2.21, 19.01], [2.73, 7.05, 19.05], [0.91, 10.08, 19.06], [0.91, 6.52, 19.25], [0.91, 11.55, 19.81], [2.73, 13.39, 19.96], [2.73, 0.44, 20.06], [0.91, 8.87, 20.21], [2.73, 3.31, 20.23], [0.91, 0.38, 20.62], [0.91, 6.29, 20.93], [0.91, 14.64, 21.27], [2.73, 7.88, 21.81], [0.91, 1.4, 21.87], [2.73, 10.4, 21.91], [0.91, 3.92, 21.97], [2.73, 12.98, 22.51], [2.73, 5.51, 22.85], [2.73, 11.42, 23.17], [0.91, 8.49, 23.55], [2.73, 2.93, 23.57], [0.91, 11.36, 23.73], [0.91, 14.24, 23.82], [2.73, 0.18, 23.91], [2.73, 5.39, 24.53], [2.72, 1.65, 24.65], [0.9, 4.86, 24.84], [0.92, 9.59, 24.76], [2.74, 10.18, 24.83], [2.75, 12.9, 25.14], [2.73, 6.91, 25.06], [0.89, 1.8, 25.2], [2.72, 4.47, 26.35], [0.91, 15.06, 26.45], [0.92, 8.77, 26.23], [0.94, 11.42, 26.54], [2.76, 11.94, 26.48], [2.71, 1.24, 26.62], [0.9, 4.44, 26.86], [0.89, 0.79, 26.93], [0.88, 5.78, 27.97], [2.73, 7.54, 27.44], [2.78, 10.22, 27.69], [0.9, 3.09, 27.73], [2.74, 13.01, 27.75], [0.95, 10.18, 28.23], [0.83, 0.58, 28.63], [0.93, 8.66, 28.89], [1.12, 11.33, 29.44], [0.91, 13.99, 28.9], [2.46, 13.74, 47.04], [2.46, 9.81, 47.05], [2.46, 11.77, 47.05], [0.64, 3.86, 46.0], [0.63, 11.77, 46.2], [0.64, 0.04, 46.26], [0.63, 7.69, 46.25], [0.64, 1.35, 46.11], [0.64, 14.5, 46.32], [0.63, 9.05, 46.31], [0.64, 6.38, 46.11], [2.46, 1.82, 45.25], [2.46, 5.9, 45.25], [2.46, 3.86, 45.25], [0.64, 13.82, 44.2], [0.63, 9.74, 44.2], [0.64, 11.78, 44.16], [2.46, 3.86, 43.18], [2.46, 11.78, 43.22], [2.46, 15.75, 43.2], [2.46, 7.8, 43.2], [2.46, 1.26, 43.18], [2.46, 14.41, 43.23], [2.46, 9.14, 43.22], [2.46, 6.47, 43.18], [0.64, 1.85, 42.25], [0.64, 5.87, 42.25], [0.64, 3.86, 42.24], [2.46, 13.79, 41.17], [2.46, 9.77, 41.17], [2.46, 11.78, 41.18], [0.64, 3.86, 40.19], [0.64, 11.78, 40.22], [0.64, 15.73, 40.21], [0.64, 7.82, 40.21], [0.64, 1.24, 40.21], [0.64, 14.4, 40.21], [0.64, 9.16, 40.2], [0.63, 6.48, 40.21], [2.46, 1.85, 39.24], [2.46, 5.87, 39.25], [2.46, 3.86, 39.24], [0.64, 13.79, 38.16], [0.63, 9.77, 38.16], [0.64, 11.78, 38.17], [2.46, 3.86, 37.19], [2.46, 11.78, 37.22], [2.46, 15.73, 37.2], [2.46, 7.82, 37.2], [2.46, 1.24, 37.2], [2.46, 14.4, 37.2], [2.46, 9.16, 37.2], [2.46, 6.48, 37.21], [0.64, 1.85, 36.24], [0.64, 5.87, 36.24], [0.64, 3.86, 36.23], [2.43, 13.77, 35.15], [2.43, 9.74, 35.18], [2.42, 11.76, 35.18], [0.67, 3.96, 34.18], [0.59, 11.79, 34.23], [0.63, 15.67, 34.19], [0.64, 7.74, 34.24], [0.67, 1.17, 34.23], [0.61, 14.33, 34.16], [0.6, 9.07, 34.35], [0.67, 6.41, 34.13], [2.49, 1.81, 33.26], [2.5, 5.88, 33.04], [2.49, 3.85, 33.27], [0.57, 13.68, 32.12], [0.55, 9.61, 32.32], [0.51, 11.67, 32.18], [2.53, 3.69, 31.25], [2.32, 11.32, 31.25], [2.49, 15.72, 31.14], [2.46, 7.87, 31.14], [2.54, 1.23, 31.2], [2.45, 14.37, 31.05], [2.39, 9.13, 31.52], [2.56, 6.54, 30.91], [0.71, 1.85, 30.13], [0.74, 5.74, 30.06], [0.71, 3.8, 30.48]], "relaxed_positions_A": [[2.73, 3.74, 7.44], [2.74, 6.3, 6.71], [2.73, 9.0, 7.15], [2.73, 1.39, 7.4], [2.73, 7.49, 7.83], [0.91, 4.74, 8.43], [2.74, 14.71, 8.37], [0.91, 7.49, 8.43], [0.91, 10.28, 8.55], [2.73, 12.02, 8.52], [2.73, 1.05, 9.03], [2.73, 13.46, 9.4], [0.91, 0.64, 9.42], [0.92, 5.83, 9.68], [2.73, 6.33, 9.61], [2.73, 9.0, 9.92], [2.74, 2.61, 9.64], [0.91, 13.57, 9.97], [2.73, 15.83, 10.88], [0.91, 4.86, 11.02], [0.92, 10.92, 10.96], [0.91, 7.53, 11.3], [2.73, 8.15, 11.33], [2.74, 12.9, 11.4], [0.91, 0.15, 11.39], [0.91, 12.4, 11.6], [0.91, 1.62, 12.16], [2.73, 3.46, 12.31], [2.73, 6.34, 12.4], [0.91, 14.77, 12.56], [2.73, 9.21, 12.58], [0.91, 6.28, 12.96], [0.91, 12.19, 13.28], [0.91, 4.71, 13.62], [2.73, 13.78, 14.16], [0.91, 7.3, 14.22], [2.73, 0.47, 14.26], [0.91, 9.82, 14.32], [2.73, 3.05, 14.86], [2.73, 11.41, 15.2], [2.73, 1.49, 15.51], [0.91, 14.38, 15.9], [2.73, 8.83, 15.92], [0.91, 1.43, 16.07], [0.91, 4.31, 16.17], [2.73, 6.15, 16.32], [2.73, 11.17, 16.88], [2.73, 7.61, 17.07], [0.91, 10.65, 17.08], [0.91, 15.49, 17.12], [2.73, 0.24, 17.14], [2.73, 3.01, 17.54], [2.73, 12.65, 17.54], [0.91, 7.77, 17.63], [2.73, 9.92, 18.5], [0.91, 5.05, 18.59], [0.91, 14.68, 18.59], [0.91, 1.63, 18.99], [2.73, 2.21, 19.01], [2.73, 7.05, 19.05], [0.91, 10.08, 19.06], [0.91, 6.52, 19.25], [0.91, 11.55, 19.81], [2.73, 13.39, 19.96], [2.73, 0.44, 20.06], [0.91, 8.87, 20.21], [2.73, 3.31, 20.23], [0.91, 0.38, 20.62], [0.91, 6.29, 20.93], [0.91, 14.64, 21.27], [2.73, 7.88, 21.81], [0.91, 1.4, 21.87], [2.73, 10.4, 21.91], [0.91, 3.92, 21.97], [2.73, 12.98, 22.51], [2.73, 5.51, 22.85], [2.73, 11.42, 23.17], [0.91, 8.49, 23.55], [2.73, 2.93, 23.57], [0.91, 11.36, 23.73], [0.91, 14.24, 23.82], [2.73, 0.19, 23.89], [2.73, 5.39, 24.54], [2.72, 1.65, 24.66], [0.91, 4.87, 24.82], [0.92, 9.59, 24.77], [2.74, 10.19, 24.82], [2.74, 12.91, 25.12], [2.73, 6.9, 25.08], [0.9, 1.8, 25.2], [2.72, 4.41, 26.32], [0.9, 15.06, 26.43], [0.92, 8.76, 26.24], [0.93, 11.42, 26.53], [2.75, 11.95, 26.48], [2.71, 1.23, 26.62], [0.9, 4.4, 26.85], [0.89, 0.78, 26.94], [0.89, 5.75, 27.94], [2.73, 7.53, 27.49], [2.78, 10.23, 27.68], [0.9, 3.05, 27.72], [2.72, 13.04, 27.73], [0.95, 10.19, 28.21], [0.84, 0.55, 28.64], [0.92, 8.66, 28.88], [1.11, 11.32, 29.43], [0.88, 13.96, 28.95], [2.46, 13.74, 47.06], [2.45, 9.81, 47.07], [2.46, 11.77, 47.07], [0.63, 3.86, 46.01], [0.63, 11.77, 46.22], [0.64, 0.04, 46.27], [0.63, 7.69, 46.27], [0.64, 1.35, 46.12], [0.64, 14.5, 46.34], [0.63, 9.05, 46.33], [0.64, 6.38, 46.13], [2.46, 1.82, 45.26], [2.46, 5.9, 45.27], [2.46, 3.86, 45.26], [0.64, 13.82, 44.22], [0.63, 9.74, 44.21], [0.63, 11.78, 44.18], [2.46, 3.86, 43.19], [2.46, 11.78, 43.24], [2.46, 15.75, 43.22], [2.46, 7.8, 43.22], [2.46, 1.26, 43.19], [2.46, 14.41, 43.24], [2.46, 9.14, 43.24], [2.46, 6.47, 43.2], [0.64, 1.85, 42.26], [0.63, 5.87, 42.27], [0.64, 3.86, 42.26], [2.46, 13.79, 41.19], [2.46, 9.77, 41.18], [2.46, 11.78, 41.19], [0.63, 3.86, 40.21], [0.64, 11.78, 40.24], [0.64, 15.73, 40.22], [0.63, 7.82, 40.22], [0.64, 1.24, 40.22], [0.63, 14.4, 40.22], [0.64, 9.16, 40.22], [0.63, 6.48, 40.23], [2.46, 1.85, 39.26], [2.46, 5.87, 39.27], [2.46, 3.86, 39.25], [0.64, 13.79, 38.18], [0.63, 9.77, 38.18], [0.64, 11.78, 38.19], [2.46, 3.86, 37.21], [2.46, 11.78, 37.23], [2.46, 15.73, 37.22], [2.46, 7.82, 37.22], [2.46, 1.24, 37.22], [2.46, 14.4, 37.22], [2.46, 9.16, 37.21], [2.46, 6.48, 37.23], [0.64, 1.85, 36.25], [0.63, 5.87, 36.26], [0.64, 3.86, 36.25], [2.43, 13.78, 35.17], [2.43, 9.73, 35.2], [2.42, 11.76, 35.18], [0.67, 3.96, 34.19], [0.59, 11.77, 34.24], [0.64, 15.67, 34.2], [0.64, 7.74, 34.25], [0.67, 1.18, 34.24], [0.61, 14.33, 34.17], [0.6, 9.07, 34.36], [0.67, 6.4, 34.13], [2.49, 1.8, 33.29], [2.5, 5.89, 33.05], [2.5, 3.85, 33.26], [0.58, 13.68, 32.15], [0.56, 9.6, 32.33], [0.53, 11.67, 32.18], [2.55, 3.68, 31.24], [2.34, 11.32, 31.26], [2.51, 15.7, 31.15], [2.47, 7.86, 31.14], [2.55, 1.21, 31.22], [2.46, 14.36, 31.06], [2.4, 9.14, 31.51], [2.56, 6.53, 30.9], [0.72, 1.82, 30.16], [0.75, 5.73, 30.08], [0.72, 3.78, 30.47]], "largest_force_eV_per_A": 0.028}, "notes_on_the_results": {"warnings": ["The slab of SrV₂O₆ carries a field, by which its levels are put 0.51 eV lower at the interface than in its middle. The values are less sure for that.", "SrV₂O₆'s bare levels, and so the dipole, are those of its partly filled plane, and may be far from a real surface's. So may the line-up, where the crystals hardly bond.", "The joined cell has next to no gap in r²SCAN, so the offsets depend on how the states there are filled."]}, "run_times": ["structure search with the learned potential PET-MAD and D3 (192 atoms): 489 s on 16 vCPUs (AMD EPYC).", "r²SCAN+rVV10 potentials and edges of a bulk crystal in our DFT code, 2 runs (14 to 36 atoms): 5 to 26 s each on 16 vCPUs (AMD EPYC, Intel Xeon).", "HSE06 band edges of a bulk crystal in our DFT code (36 atoms): 17 s on 60 vCPUs (AMD EPYC).", "HSE06 band edges of a bulk crystal in our DFT code (14 atoms): 7 s on 16 vCPUs (AMD EPYC).", "r²SCAN+rVV10 relaxation of a slab in our DFT code, 3 runs (84 to 192 atoms): 133 to 973 s each on 16 vCPUs (AMD EPYC, Intel Xeon).", "r²SCAN+rVV10 single point of a slab in our DFT code, 3 runs (84 to 192 atoms): 63 to 332 s each on 16 vCPUs (AMD EPYC, Intel Xeon)."]}